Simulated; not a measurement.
{"film": "amorphous In–Ga–Zn oxide (In:Ga:Zn = 5:1:3)", "defect": "an added N₂ molecule", "series": "N₂ molecules in amorphous In–Ga–Zn oxide (In:Ga:Zn = 5:1:3), from site to site", "method": "Plane-wave PAW DFT in our DFT code, at the one k-point (¼, ¼, ¼) and at the film's own fixed lattice. r²SCAN found the structures, with the middle of a smooth cutoff at 330 eV in the searches and then at 540 eV. HSE06, DD-PBE0 and HISS are single points at those structures, at 510 eV. DD-PBE0 has 1/ε∞ = 0.255 of exact exchange, by the film's calculated ε∞, and HISS is a double range-separated hybrid. An even number of electrons was relaxed without spin, and then tested for a lower magnetic state in r²SCAN, but not in the hybrids. \"HSE06, relaxed\" is no single point, but has each structure converged again in HSE06. At each charge DFT relaxed starting structures about the site. Where a first round of those gave a form of the wanted sort, with an even number of electrons, a learned potential proposed more. The lowest form of that sort was taken, which needn't be the lowest in the cell. Where hops were searched, it then settled, step by step, into any lower minimum that it reaches with its charge kept, either over less than 0.2 eV or, if that minimum is no hop away, by a way no higher than its lowest hop. The film wasn't annealed about it. Only whole, neutral N₂ was searched. The first starts lay within about 3.5 Å of the chosen O, and were followed wherever they relaxed to. No dispersion correction was added, which would lower a molecule's energy in the film. Its turning and rattling are treated as harmonic vibrations, which is crude in a wide void. A formation energy counts from the free molecule at rest. The edges are from a 2×2×2 mesh through Γ. Electrons that spread over more than a quarter of the atoms are the band's, and give no value. Atoms' charges and spins, lengths and harmonic wavenumbers are r²SCAN's, the last with all but the defect's own atoms held. A free energy adds the ideal gases, those atoms' modes and an O₂'s spin states, less the chosen O's three modes for each O of the film that those atoms include or replace, and no other change in the film's vibrations or edges. To see whether the glass itself had relaxed, each of r²SCAN's forms was undone and relaxed, which can miss a gain. A form one hop away wasn't, and may include one. It's the end of a hop that was recorded, and others may end lower. In, Ga and Zn count as bonded to O, F or N within 2.65, 2.35 and 2.5 Å, and to Cl within 0.35 more. Two anions are bonded within 2.1 Å, or 2.3 with Cl. A metal's count of O leaves out an added O₂. Its bond to O is broken or made if it passes that length by 0.15 Å on both sides. Coordinates are in Å from the middle of the defect's anions, or from the O that has most of a lone hole, as are a form's distances to the chosen site and to other forms. The film's change leaves out any atom that is added or taken out, with its bonds.", "film's_making": "The film is modelled by 6 cubic, periodic and stoichiometric cells of 168 atoms, with no surface and no hydrogen of their own. A learned potential cooled each from a melt, at 10 K/ps from 1,900 to 700 K, at no pressure. 2 more of this film's cells were dropped for beginning to crystallise. r²SCAN relaxed the cells to zero pressure, though a cube keeps a shear stress of about 1 GPa, and aged them: it put a vacancy (neutral, and +2) or a proton at each O, or a hydride beside each metal atom, relaxed, undid that and relaxed again, and kept any form that was over 0.04 eV lower with no O–O or metal–metal bond. A wider search can still find lower ones. A sputtered or ALD film isn't made so, and its structure may differ.", "known_errors": "At 30 sites of ten such defects in three compositions, r²SCAN's search was repeated with up to twice the starts and other random shakes. Of their 55 forms, 51 kept their energy within 0.05 eV. The other four differed by 0.3 to 0.5 eV (20 to 35% of r²SCAN's mean gap), two each way, so a search can miss a lower form. In cells four times as large, relaxed again in r²SCAN at the lower cutoff and with no new search, 55 formation energies moved by 0.13 eV, and 39 levels by 0.12 (root mean squares; both about 9% of that gap). Those of charged added O, of two holes and of two trapped electrons moved by up to 0.5. At the same structures, 16 r²SCAN levels differed in VASP by 0.04 eV, and 47 formation energies by 0.08 (root mean squares; 3 and 6% of that gap).", "lab_check": "No energy or level of this defect in an amorphous film was compared with a measurement, so those and their trends with composition are unchecked.", "cell": {"atoms": "In40 Ga8 Zn24 O96", "side_Å": 12.97, "film's_density_g/cm³": 6.31}, "site": "cell 5, site 77, an O that was chosen beside its cell's widest void", "cell's_gap_eV": {"r²SCAN": 0.99, "HSE06": 2.06, "DD-PBE0": 2.79, "HISS": 2.96, "HSE06, relaxed": 2.12}, "charges": [{"charge": "0", "starting_structures": "27", "it_is": "an N₂ molecule", "bonds": ["N–N at 1.096 Å"], "its_anions": [{"atom": "N", "its_metals_(and_how_many_O_each_has)": "none", "Bader_charge_e": 0.01}, {"atom": "N", "its_metals_(and_how_many_O_each_has)": "none", "Bader_charge_e": -0.12}], "from_the_chosen_site_Å": 2.54, "film's_change": {"furthest_move": "O by 0.23 Å"}, "its_own_atoms'_wavenumbers_cm⁻¹": [2366, 272, 210, 194, 151, 132], "formation_energy_eV": {"r²SCAN": 0.52, "HSE06": 0.9, "DD-PBE0": 0.88, "HISS": 0.76, "HSE06, relaxed": 0.88}, "to_add_for_a_free_energy_eV": {"against": "1 bar of N₂", "100 °C": 0.6}}], "note_on_the_runs": "A run of rough relaxations has up to four, with the time of all and the steps of the longest.", "run_times": ["rough r²SCAN relaxations of a search, in our DFT code, 8 runs (168 to 170 atoms): 76 to 4,015 s each on 4 vCPUs (AMD EPYC, Intel Xeon).", "relaxations with a learned potential, and not DFT (170 atoms): 8 s on one shared H100.", "r²SCAN relaxation and single point, in our DFT code, 2 runs (168 to 170 atoms): 267 to 400 s each on 8 vCPUs (AMD EPYC, AMD EPYC 9755).", "single points in HSE06, DD-PBE0, HISS, with the search for lower states, in our DFT code (170 atoms): 61 s on one H100.", "HSE06 relaxation and single point, in our DFT code (170 atoms): 25 s on one H100.", "r²SCAN force constants by finite differences, in our DFT code, 2 runs (168 to 170 atoms): 377 to 926 s each on 8 vCPUs (AMD EPYC 9755).", "the molecule N₂ in each method, with its modes, in our DFT code (2 atoms): 208 s on 8 vCPUs (AMD EPYC 9755).", "rough r²SCAN relaxations of a search, in our DFT code (168 atoms): 63 s on 8 vCPUs (AMD EPYC).", "single points in HSE06, DD-PBE0, HISS, with the search for lower states, in our DFT code (168 atoms): 54 s on one H200.", "HSE06 relaxation and single point, in our DFT code (168 atoms): 24 s on one H200.", "single points in r²SCAN, HSE06, DD-PBE0, HISS, with the search for lower states, in our DFT code (168 atoms): 136 s on one H200.", "single points in HSE06, with the search for lower states, in our DFT code (168 atoms): 36 s on one H200."]}